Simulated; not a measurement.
{"property": "local vibrational modes of a defect", "host": "zinc-blende GaAs", "formula": "GaAs", "defect": "C on a site of As paired with a vacancy of As", "symbol": "C_As–v_As", "charge": "0", "space_group_of_the_host": "F-43m", "series": ["Local modes of C on a site of As paired with another defect, in zinc-blende GaAs", "Local modes of C_As–v_As in zinc-blende GaAs, by charge", "Local modes of C_As–v_As(0) across hosts"], "method": "Every value is calculated by DFT, and not measured, in the plane-wave PAW program VASP 6.6.1, and is in the meta-GGA r²SCAN unless it's under another method's name. The cell has 64 sites, on the lattice of r²SCAN in our DFT code, with a shifted 2×2×2 k-mesh, a cutoff of 500 eV and the PAW files As_GW, C_GW_new and Ga_d_GW. Each run began with a rough one in PBEsol. The form and spin that it starts from were the lowest at this charge in HSE06, in a search of many sites, shapes and spins in our DFT code, on an earlier build, in which this charge is stable for some Fermi levels. That leaves out states whose carrier spreads into the host's bands. Such a search misses a lower form in about 4% of cases. r²SCAN relaxed that start, and moved the light atom (C#1) by ±0.02 Å along three axes. The other force constants began as the perfect supercell's in r²SCAN, with guessed springs for new bonds. Those that a local mode needs were then calculated, by further moves along it, until at least 95% of it lay along calculated moves. That analysis is by our own code. To compare methods, r²SCAN, the screened hybrid HSE06 and the GGAs PBEsol and RPBE were each set to relax the defect in a cell of 64 sites with one k-point, and to move it there along the highest of those modes, up to three (only the highest of a degenerate set), allowing for a small change in their shape. All keep that one lattice. Each method's own would change its values. There is no dispersion term, spin–orbit coupling, temperature or zero-point expansion of the lattice.", "lab_check": "For modes of heavier atoms, r²SCAN passed a check against 45 measured lines in semiconductors, with none in an oxide. It found no mode for one. Its harmonic values of the rest were 2.0% off on average and 9% at worst, and its changes between defects in one host were 8% off, with the right sign in 269 of the 270 that were over 3%. HSE06 was about 2% off, and PBEsol and RPBE 3 to 4% too low. Over both H and heavier atoms, 45 isotope shifts were 4.6% off. Most of the measured lines were read in abstracts, reviews and tables, and no mode in a gap of the host's bands was among them.", "known_error": "No larger cell was tried in this host. In silicon, a cell of this size with this k-mesh mostly gave wavenumbers up to 3% lower than one of 216 sites, and another structure for H beside Pt or Ag. Harder PAW files at 950 eV changed 115 defects' modes by 0.5% on average and 7% at most. Moving every atom changed three defects' by at most 0.2%. A mode near a band's edge can count as local in one cell and not in another, and one can be missed if it's weakly localised, above all in a gap, or if it lies mostly on a displaced neighbour. Under 1,000 cm⁻¹ HSE06's values, which come from its forces, are now and then rough. ", "definitions": "A local mode here lies outside the perfect crystal's phonon bands (over 1% above their top, or in a gap and 2.5% clear of them), and has at least 30% of its kinetic energy on the light atoms and their neighbours. The defect's other atoms may have modes of their own, which are given apart, and only where they were calculated and lie over 2% above the bands. The point group is that of the atoms within about 3 Å of the defect, to 0.05 Å. Modes that it makes degenerate are given as one, at their mean, since the cell's shape and its k-points can split them, and can lower the point group too. Wavenumbers are harmonic unless they're called anharmonic, and are for each element's commonest isotope. Whether a mode shows in infrared absorption or Raman scattering isn't calculated. A light atom's force constants and own wavenumbers are with every other atom held, along its three principal axes, and aren't lines of a spectrum. Its quartiles are those of the wavenumbers among which its kinetic energy along that axis is shared once all atoms move. Inside the host's bands these are rough, since they rest mostly on the perfect crystal's force constants, and are no sharp lines. A small v is a vacancy.", "structure_in_r²SCAN": {"shape": "One C lies on a 4-fold site of As, with 4 Ga at 1.99 to 2.08 Å. A 4-fold site of As is empty, 4.08 Å from the C.", "point_group": "C1", "atoms_Å": {"C#1": "0.000 0.000 0.000", "Ga#2": "-0.986 0.991 1.414", "Ga#3": "-1.228 -1.185 -1.153", "Ga#4": "1.113 1.262 -1.190", "Ga#5": "1.223 -1.188 1.196"}, "largest_force_left_eV/Å": 0.01}, "electrons_in_r²SCAN": {"net_spin_μB": 0, "least_gap_within_one_spin_at_the_k_point_eV": 1.02, "energies_of_other_net_spins_above_it_unrelaxed_with_64_sites_and_one_k_point_eV": {"2 μB": 1.52}}, "top_of_the_host's_phonon_bands_in_r²SCAN": "285 cm⁻¹, from the force constants of a perfect cell of 216 sites. Those lack the long-range field of the longest longitudinal optical waves, which may lie higher, or in a gap. Without that field a gap among the optical bands can also close, and a mode in it then isn't listed.", "local_modes": [{"r²SCAN_wavenumber_cm⁻¹": 616, "degeneracy": 1, "lies": "116% above the host's phonon bands", "motion": "It mainly stretches Ga#2–C#1.", "shares_of_its_kinetic_energy": {"C#1": 0.93, "Ga#2": 0.06}, "moves_for_a_longest_of_1": {"C#1": "0.29 -0.32 -0.90", "Ga#2": "-0.05 0.05 0.08"}, "changes_of_bonds_with_those_moves": {"C#1–Ga#2": 1.05, "C#1–Ga#3": -0.56, "C#1–Ga#4": -0.51, "C#1–Ga#5": 0.18}, "direction_of_C#1's_move": "26° from a ⟨100⟩ direction", "isotopes_in_r²SCAN": [{"change": "¹³C in place of ¹²C at C#1", "wavenumber_cm⁻¹": 593, "shift_cm⁻¹": -22.4}], "by_method_with_64_sites_and_one_k_point_cm⁻¹": {"r²SCAN": 627, "HSE06": 638, "PBEsol": 615, "RPBE": 617}, "methods'_range_as_%_of_their_mean": 3.6}, {"r²SCAN_wavenumber_cm⁻¹": 563, "degeneracy": 1, "lies": "97% above the host's phonon bands", "shares_of_its_kinetic_energy": {"C#1": 0.94, "Ga#4": 0.03, "Ga#3": 0.03}, "moves_for_a_longest_of_1": {"C#1": "-0.66 -0.75 0.06", "Ga#3": "0.05 0.05 0.03", "Ga#4": "0.04 0.05 -0.03"}, "changes_of_bonds_with_those_moves": {"C#1–Ga#3": -0.86, "C#1–Ga#4": 0.92}, "direction_of_C#1's_move": "5° from a ⟨110⟩ direction", "isotopes_in_r²SCAN": [{"change": "¹³C in place of ¹²C at C#1", "wavenumber_cm⁻¹": 542, "shift_cm⁻¹": -20.8}], "by_method_with_64_sites_and_one_k_point_cm⁻¹": {"r²SCAN": 568, "HSE06": 579, "PBEsol": 560, "RPBE": 569}, "methods'_range_as_%_of_their_mean": 3.4}, {"r²SCAN_wavenumber_cm⁻¹": 514, "degeneracy": 1, "lies": "80% above the host's phonon bands", "motion": "It mainly stretches Ga#5–C#1.", "shares_of_its_kinetic_energy": {"C#1": 0.93, "Ga#5": 0.04}, "moves_for_a_longest_of_1": {"C#1": "-0.69 0.58 -0.44", "Ga#5": "0.05 -0.05 0.04"}, "changes_of_bonds_with_those_moves": {"C#1–Ga#2": -0.36, "C#1–Ga#3": -0.35, "C#1–Ga#4": -0.26, "C#1–Ga#5": 1.07}, "direction_of_C#1's_move": "10° from a ⟨111⟩ direction", "isotopes_in_r²SCAN": [{"change": "¹³C in place of ¹²C at C#1", "wavenumber_cm⁻¹": 496, "shift_cm⁻¹": -18.9}], "by_method_with_64_sites_and_one_k_point_cm⁻¹": {"r²SCAN": 509, "HSE06": 519, "PBEsol": 497, "RPBE": 506}, "methods'_range_as_%_of_their_mean": 4.2}], "light_atoms_in_r²SCAN": [{"atom": "C#1", "neighbours_Å": {"Ga#2": 1.988, "Ga#3": 2.059, "Ga#4": 2.061, "Ga#5": 2.083}, "principal_axes": [{"axis": "-0.28 0.31 0.91", "force_constant_eV/Å²": 15.6, "own_wavenumber_cm⁻¹": 594, "quartiles_cm⁻¹": [620, 620, 620]}, {"axis": "0.66 0.75 -0.06", "force_constant_eV/Å²": 13.2, "own_wavenumber_cm⁻¹": 547, "quartiles_cm⁻¹": [560, 560, 560]}, {"axis": "0.70 -0.59 0.41", "force_constant_eV/Å²": 11.0, "own_wavenumber_cm⁻¹": 498, "quartiles_cm⁻¹": [510, 510, 510]}]}], "bonds_by_method_with_64_sites_and_one_k_point_Å": {"mean from C#1 to Ga#2, Ga#3 and Ga#4": {"r²SCAN": 2.034, "HSE06": 2.029, "PBEsol": 2.026, "RPBE": 2.031}}, "host_crystal": {"primitive_cell_Å": ["2.8340 -2.8341 0.0000", "-2.8340 0.0000 -2.8340", "2.8340 2.8341 0.0000"], "supercell_matrices": {"64 sites": [[2, 4, 2], [2, 0, 2], [2, 0, -2]]}}, "run_times": ["r²SCAN relaxation, force constants and local modes, in VASP, in the small cell, on a 2×2×2 k-mesh (63 atoms): 2,441 s on 32 vCPUs (AMD EPYC).", "r²SCAN relaxation and displacements, in VASP, in the small cell (63 atoms): 1,488 s on 16 vCPUs (AMD EPYC).", "HSE06 relaxation and displacements, in VASP, in the small cell (63 atoms): 1,603 s on 32 vCPUs (AMD EPYC).", "PBEsol relaxation and displacements, in VASP, in the small cell (63 atoms): 643 s on 16 vCPUs (AMD EPYC).", "RPBE relaxation and displacements, in VASP, in the small cell (63 atoms): 829 s on 16 vCPUs (Intel Xeon).", "r²SCAN single point at another spin, in VASP, in the small cell (63 atoms): 131 s on 32 vCPUs (Intel Xeon)."]}